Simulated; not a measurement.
{"capacitor": "A film of polar (Pca2₁) HfO₂ (001), 8 cation planes thick, at the polar bulk's lattice, between IrAl(110) electrodes, polarised upwards, with one O moved from the film's outermost layer into the electrode at the bottom face", "model": "It's a periodic stack at 0 K, which starts as one domain with abrupt, coherent interfaces, though the search may move their outermost anions. One slab of the electrode joins the film's top to the next image's bottom, which shorts the capacitor. The cell's area is 78.5 Å², each plane has 6 of the film's cations, and the electrodes are strained onto it. Unless a change is named, the film starts stoichiometric, with each face ending in half of a plane of O, one for each outermost cation. Polarisation is counted from the cubic fluorite's, with every O kept between its two planes of cations.", "method": "Plane-wave PAW DFT in VASP 6.6.1 at 520 eV, with 2 irreducible k-points, Gaussian smearing of 0.15 eV and no spin. For each face the learned potential PET-MAD proposed structures, from a basin-hopping search of the registry and the outermost atoms' places, at one orientation of the electrode. Where it found several low ones, they were ranked by three DFT steps each, in a film of 6 cation planes whose middle was held as in the bulk. The whole stack's atoms and its third cell vector were then relaxed in r²SCAN+rVV10, with PET-MAD proposing the steps. Every other method is a single point on that structure. In that relaxed stack PET-MAD tried 18 anions to take and 24 places for the atom. After three DFT steps its best starts had 0.00 eV and 0.11 eV over the one that was relaxed in r²SCAN+rVV10, as a neutral cell. The defect repeats every 79 Å² (1.3×10¹⁴ cm⁻²), with its nearest image 5.2 Å away. A defect can trade electrons with the electrodes, and a charged one is then a sheet of charge, which can cost more than a dilute one would. No atom enters or leaves the cell. Where atoms took each other's sites, the defect is given where it ended. The emptied site is carried with the cation planes beside it. The bands' shifts are those of the electrostatic potential at the cations. A barrier is the distance from the Fermi level to the film's band edge, extrapolated to its outermost cations along the straight line of the electrostatic potential at its middle's atoms, whose slope is the field. In a polar (001) fluorite that line is fitted with a tail from each face, which falls to 31% a plane, so its field is the one that the middle would have without the faces' distortions. r²SCAN+rVV10's edges are those of a crystal that repeats the film's middle, on a Γ-centred mesh and without spin–orbit coupling. A layer's offset is null where it lacks a fifth or more of the bulk's anions. The outermost layer has the O on both sides of the outermost cations.", "known_errors": "Against measurements of which electrode takes more oxygen from Hf₀.₅Zr₀.₅O₂, three of four pairs are in the right order, which just misses our mark. TiN rightly comes before RuO₂, Mo and Pt, but W wrongly comes after Pt, by 0.3 eV (9%). Faces of nearly the same energy can have very different barriers, and the search can miss a lower one. Between HfO₂, Hf₀.₅Zr₀.₅O₂ and ZrO₂ on one electrode, beyond the usual shift between those films, 30% of the barriers differed by over 0.25 eV (14% of their mean), and the worst by 2.5 eV, which can reverse the change on switching. So such a difference may come from the face that was found, and not from the film or electrode.", "numerical_checks": "The relaxation took 7 DFT points, and left a largest force of 0.029 eV/Å. A single point with spin ended with no moment over 0.05 µB.", "doubts": ["Some of these results are doubtful; see the notes after them."], "the_film's_bulk": {"lattice": "stress-free", "atoms_in_its_cell": 12, "that_cell's_r²SCAN+rVV10_edges_A": [5.221, 5.012, 5.035], "angles_deg": [90.0, 90.0, 90.0], "gaps_eV": {"r²SCAN+rVV10": 4.95, "PBEsol": 4.36, "LDA": 4.28, "RPBE": 4.54, "TASK": 5.82, "HSE06": 6.12}, "the_polar_phase's_r²SCAN+rVV10_polarisation_across_the_film_uC_per_cm2": 54.8, "its_PBEsol_optical_permittivity": 5.0}, "the_electrodes": {"crystal": "CsCl-type IrAl", "face": "IrAl(110)", "r²SCAN+rVV10_bulk_a_b_c_A": [2.99, 2.99, 2.99], "principal_strains_to_fit_the_film_percent": [2.6, 0.8], "atomic_planes": 5, "atoms_in_its_first_plane": {"Al": 6, "Ir": 6}}, "energy_to_make_it_eV": {"r²SCAN+rVV10": 3.6, "PBEsol": 3.25, "LDA": 3.02, "RPBE": 3.69, "the_methods_agree_in_sign": "yes", "PBEsol_on_a_finer_k-mesh": 3.24}, "without_the_defect": {"outcome": "It stays polar, with 103% of the bulk's polarisation across its middle.", "r²SCAN+rVV10_barriers_at_the_bottom_and_top_eV": {"for_electrons": [2.46, 2.72], "for_holes": [2.52, 2.26]}}, "r²SCAN+rVV10_surroundings": {"the_emptied_site": {"height_above_the_bottom_cation_plane_A": -1.44, "its_nearest_atoms_before_A": "Al 1.76; Hf 2.07; Ir 2.18; O 2.57; O 2.67; O 2.71; Al 2.81; O 2.89", "and_after_A": "Al 1.44; Hf 2.17; Ir 2.39; O 2.40; Ir 2.56; O 2.62; O 2.74"}, "the_moved_or_added_atom": {"height_above_the_bottom_cation_plane_A": -5.15, "its_nearest_atoms_A": "Al 1.84; Al 1.91; Al 2.03; Ir 2.06; Ir 2.08; Al 2.80", "Bader_charge_e": -1.52, "depth_past_the_electrode's_first_plane_of_metal_A": 2.48}, "electrons_that_the_electrode's_own_atoms_gain_at_the_bottom_and_top_by_Bader": [-0.57, 0.1], "cation_planes_from_the_bottom": {"height_A": [0.0, 2.51, 5.03, 7.54, 10.06, 12.56, 15.05, 17.49], "cations'_offset_above_their_layer's_anions_A": [null, 0.29, 0.3, 0.3, 0.31, 0.31, 0.32, null], "that_offset_in_the_bulk_A": [0.29, 0.29, 0.29, 0.29, 0.29, 0.29, 0.29, 0.29], "states_at_the_Fermi_level_per_eV_and_cation": [0.069, 0.0032, 0.00029, 1.8e-05, 2.3e-05, 0.00029, 0.0039, 0.062], "cations'_mean_Bader_charge_e": [2.5, 2.66, 2.65, 2.65, 2.66, 2.66, 2.65, 2.43], "that_offset_without_the_defect_A": [null, 0.28, 0.29, 0.3, 0.3, 0.31, 0.32, null], "the_defect's_shift_of_the_bands_against_the_Fermi_level_eV": [-0.15, -0.15, -0.11, -0.08, -0.06, -0.03, -0.01, 0.01]}}, "r²SCAN+rVV10_structure": {"formula": "O96Hf48Al30Ir30", "cell_A": [[5.221, 0.0, 0.0], [0.0, 15.035, 0.0], [-2.049, -0.571, 31.171]], "only_these_atoms_are_printed": "those within 4.5 Å of the defect", "the_emptied_site_x_y_z_A": [4.69, 6.31, -1.44], "atoms_x_y_z_A": "Al 3.90 2.75 -9.03; Ir 1.29 2.71 -9.01; Al 0.41 5.29 -9.00; Ir 3.02 5.30 -8.97; Al 2.14 4.00 -6.99; Al 3.97 6.59 -6.95; Al 0.29 1.42 -6.93; Ir 4.76 3.98 -6.93; Ir 2.92 1.43 -6.91; Ir 1.34 6.59 -6.89; O 2.17 3.95 -5.15; Al 0.64 5.25 -4.89; Ir 3.33 5.63 -4.85; Ir 4.85 7.91 -4.82; Al 3.62 2.76 -4.81; Ir 0.85 2.39 -4.78; Al 1.98 0.12 -4.77; Al 2.20 7.89 -4.77; Ir 4.77 4.27 -2.97; Ir 2.69 1.54 -2.86; Ir 1.42 6.49 -2.81; Al 0.42 9.02 -2.73; Al 4.05 6.65 -2.68; Ir 3.11 8.92 -2.61; Al 0.25 1.72 -2.41; Al 2.11 4.14 -2.35; O 0.71 3.36 -1.31; O 1.36 9.09 -1.18; O 3.25 4.02 -1.02; Hf 2.27 7.46 -0.05; Hf 4.97 9.94 -0.04; Hf 4.94 4.73 0.02; O 0.65 6.44 0.65; O 3.31 5.89 0.76; O 3.89 8.46 1.03; O 1.34 3.81 1.18; O 1.26 8.82 1.24; O 3.96 3.39 1.25; Hf 0.03 7.45 2.44"}, "notes_on_the_results": {"doubts": ["In the capacitor that it's compared with, a finer k-mesh moves PBEsol's barriers by up to 0.035 eV (0.8% of its gap), and the voltage across the film from 0.274 to 0.204 V (by 26%).", "At one face or both, the electrode's atoms moved by a median of up to 0.4 Å against the film, so the energy includes its sliding or rearranging."]}, "run_times": ["r²SCAN+rVV10 relaxation of the film's bulk crystal in VASP (12 atoms): 678 s on 32 vCPUs (AMD EPYC).", "r²SCAN+rVV10, PBEsol, LDA, RPBE, TASK band edges of the film's bulk crystal in VASP (12 atoms): 100 s on 32 vCPUs (AMD EPYC).", "HSE06 band edges of the film's bulk crystal in VASP (12 atoms): 1,671 s on 32 vCPUs (AMD EPYC).", "r²SCAN+rVV10 Berry phases and PBEsol optical permittivity of the film's bulk crystal in VASP (12 atoms): 1,045 s on 32 vCPUs (AMD EPYC).", "r²SCAN+rVV10 relaxation of an electrode's bulk crystal in VASP (2 atoms): 121 s on 16 vCPUs (AMD EPYC).", "search for an interface's structure with the learned potential PET-MAD, 2 runs (132 atoms): 746 to 908 s each on 32 vCPUs (AMD EPYC).", "first relaxation of a capacitor with the learned potential PET-MAD, 8 runs (168 to 204 atoms): 14 to 22 s each on 8 vCPUs (AMD EPYC, Intel Xeon).", "r²SCAN+rVV10 relaxation of a capacitor in VASP, with steps from PET-MAD, 11 runs (168 to 204 atoms): 1,872 to 5,400 s each on 32 vCPUs (AMD EPYC, Intel Xeon).", "search for a defect's site with the learned potential PET-MAD (204 atoms): 345 s on 32 vCPUs (Intel Xeon).", "r²SCAN+rVV10 single point of a capacitor in VASP, with Bader charges by critic2, 2 runs (204 atoms): 1,783 to 1,930 s each on 32 vCPUs (AMD EPYC, Intel Xeon).", "PBEsol, LDA, RPBE single points of a capacitor in VASP, 2 runs (204 atoms): 2,273 to 2,702 s each on 32 vCPUs (AMD EPYC).", "PBEsol single point of a capacitor in VASP, 2 runs (204 atoms): 1,543 to 3,204 s each on 32 vCPUs (AMD EPYC, Intel Xeon).", "r²SCAN+rVV10 single point of a capacitor with spin in VASP, 2 runs (204 atoms): 2,940 to 3,605 s each on 32 vCPUs (AMD EPYC).", "TASK single point of a capacitor in VASP (204 atoms): 1,867 s on 32 vCPUs (Intel Xeon).", "r²SCAN+rVV10 band edges and Berry phase of a crystal that repeats the film's middle in VASP (12 atoms): 106 s on 32 vCPUs (Intel Xeon)."]}